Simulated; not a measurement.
{"formula": "NaCeSe4", "space_group": "P4/nbm", "property": "band gap", "method": {"name": "HSE06, without phonons or spin–orbit coupling", "program": "dft", "known_error": "We have no test on such magnets, and in our tests on 44 magnetic insulators of 3d metals HSE06 missed the measured gap by 0.7 eV on average."}, "notes": ["The least direct gap is taken within one spin.", "HSE06's band edges were sought on its k-mesh, at points where the ground state's bands lie at or near their edges, and where its own levels pointed to a narrower gap. So a place that symmetry doesn't fix is usually taken from those bands, and is only rough.", "Coordinates of k are in the reciprocal axes of the conventional cell.", "The remaining notes are on the crystal's structure and ground state.", "r²SCAN leaves the 4f electron of trivalent Ce at the Fermi level, which can make an insulator a metal. A partly filled 4f shell has several states in r²SCAN, and a calculation can end in one that is up to 0.1 eV per atom above the lowest.", "r²SCAN+rVV10 can choose the wrong magnetic order, or give one to a crystal that really has none."], "caution": "Some of these results are doubtful; see the notes after them.", "values": {"band_gap_eV": 1.41, "gap_type": "between opposite spins", "valence_top_at": "Γ", "conduction_bottom_at": "near k = (0.27, 0.27, 0.04)", "least_direct_gap_eV": 2.12, "least_direct_gap_at": "near k = (0.27, 0.27, 0.04)"}, "structure": {"origin_choice": 2, "cell": {"a": 6.307, "c": 7.57}, "sites": [["Na", "2a", 0.25, 0.25, 0], ["Ce", "2b", 0.25, 0.25, 0.5], ["Se", "8m", 0.1156, 0.8844, 0.2592]], "relaxed_in": "r²SCAN+rVV10", "starting_structure": "a guess, made by putting other elements into another crystal's structure, and relaxing or resizing it with learned potentials"}, "ground_state": {"method": "r²SCAN+rVV10", "program": "dft", "energy_above_hull_meV_per_atom": 20, "band_gap_eV": 0.48, "magnetic_order": "ferromagnetic", "kind_of_order_is_decided_in_this_method": false}, "notes_on_the_results": {"notes": ["The valence top is in the minority spin, and the conduction bottom in the other.", "HSE06's state is the lower of two that were found with the d or f orbitals filled differently, by 14 meV per atom.", "The remaining notes are on the crystal's structure and ground state.", "The magnetic order is undecided, since the states that were compared may fill their orbitals differently.", "An earlier run with moments ended about 28 meV per atom below the ground state that is given, in a state of the electrons that the final runs didn't find again. So the crystal's energy is probably too high by about that, and the differences between its magnetic orders are in doubt."]}, "run_times": {"this_property": ["HSE06 single point with band energies, 2 runs (12 atoms, 32 k-points, bands at 2 k-points, spin-polarised): 2.5 to 7.0 min each on 16 vCPUs (Intel Xeon).", "PBEsol+U single point, 2 runs (12 atoms, 8 k-points, spin-polarised): 16 to 37 s each on 4 vCPUs (Intel Xeon).", "PBEsol+U search for the lowest filling of the orbitals (12 atoms, 8 k-points, spin-polarised, light settings): 31 s on 4 vCPUs (Intel Xeon).", "Together these used 2.6 vCPU-hours."]}}